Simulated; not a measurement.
{"material": "P2₁/c As₂Se₃(010) on F-43m CdS(110)", "family": "junctions of semiconductors and insulators", "design": {"substrate": "CdS F-43m", "film": "As2Se3", "fit": 1}, "method": "One abrupt interface between two stoichiometric slabs in vacuum, at 0 K, with the film strained to the substrate. Each crystal was relaxed beforehand in r²SCAN+rVV10 in VASP. The learned potential PET-MAD ranked its faces and endings, and with D3 chose the arrangement, and but for a ferromagnet set the film's thinning and inner displacements and each slab's far face, which DFT holds as they are. r²SCAN+rVV10 in our DFT code (PAW, 480 eV, dipole correction) relaxed up to 6 Å on each side of the interface, and the same atoms of each slab alone, for up to three pairs of endings. The values are those of the pair with the highest work of separation less what its two cuts cost in the potential. Band edges are those of the unstrained bulk crystals in HSE06, plus any spin–orbit shift from r²SCAN in VASP, lined up by the atoms' potentials in each slab's middle, and followed to the interface along any field there.", "check_against_measurements": {"summary": "The valence offsets were compared with published measurements on 103 pairs, whatever face was measured, and the conduction offsets on 40, many of them derived from measured gaps. They were 0.91 and 0.93 eV off (root mean square). Half of the valence offsets were within 0.38 eV, but 19 missed by over 1 eV, and the worst by 3.9 eV. Sorted afterwards, those with a face that is said to be made neutral by a partly filled plane, or with a warning of a field, did no better than predicting no change, and those with a gap of over 6 eV were about 1.2 eV off. The work and the dipole are unchecked. About a fifth of the library was added after this comparison: most of its magnets, ordered alloys and semimetals, every crystal of over 24 atoms, and those with Pr, Nd or a noble gas.", "properties": {"valence offset": {"bar": "missed, with a mean error in a change of 0.92 eV, against a bar of 0.35 and 1.76 for predicting no change", "least_change_taken_as_resolved": "0.95 eV"}, "conduction offset": {"bar": "missed, with a mean error in a change of 0.70 eV, against a bar of 0.35 and 1.42 for predicting no change", "least_change_taken_as_resolved": "0.95 eV"}}}, "known_limit": "Our DFT code often warns that a k-mesh, which is shifted off Γ, lacks the crystal's symmetry. For 107 bulk crystals with that warning, the HSE06 gaps were within 0.1 eV of VASP's. Its effect on the slabs is untested.", "warnings": ["Nothing tests whether the two crystals would react, or whether this interface could be grown. Other faces, endings or oxygen contents can give very different values."], "substrate": {"formula": "CdS", "space_group": "F-43m", "lattice_lengths_A": [5.862, 5.862, 5.862], "face": "(110)", "cells_in_the_ending": 1, "outer_planes_before_relaxing": "CdS, CdS at 2.1 Å", "hse06_gap_eV": 2.11, "spin_orbit_coupling_included": true, "bare_ionisation_energy_eV": 6.7, "bare_electron_affinity_eV": 4.59}, "film": {"formula": "As2Se3", "space_group": "P2_1/c", "lattice_lengths_A": [4.306, 9.982, 12.828], "face": "(010)", "cells_in_the_ending": 1, "outer_planes_before_relaxing": "Se₂, As₂Se at 1.0 Å, As₂Se at 2.2 Å, Se₂ at 3.0 Å", "hse06_gap_eV": 1.96, "spin_orbit_coupling_included": true, "bare_ionisation_energy_eV": 5.57, "bare_electron_affinity_eV": 3.61}, "fit": "1 cell of As₂Se₃(010) on 2 of CdS(110), with [100] along [1-10], in 48.6 Å² and 94 atoms; the film is strained by −3.0% and −4.0% in the plane and +2.3% along its normal", "values": {"valence_offset_eV": 0.53, "conduction_offset_eV": 0.39, "work_of_separation_J_per_m2": 0.38, "shortest_distance_across_A": 3.12, "interface_dipole_eV": -0.59, "alignment": "staggered (type II), with the lower conduction edge in CdS and the higher valence edge in As₂Se₃"}, "standard_errors": {}, "definitions": {"valence_offset_eV": "The film's valence edge less the substrate's.", "conduction_offset_eV": "The film's conduction edge less the substrate's.", "work_of_separation_J_per_m2": "The energy to part the interface into two relaxed slabs, with the film still strained.", "shortest_distance_across_A": "The shortest distance between an atom of the substrate and one of the film.", "interface_dipole_eV": "How far joining raises the film's levels against the substrate's, from where a common vacuum level puts them."}, "search": ["the learned potential PET-MAD, with D3's dispersion, relaxed 32 placings, and has a work of separation of 0.40 J/m² for this one", "CdS ends, before relaxing and in one cell of its face, in CdS, CdS at 2.1 Å", "As₂Se₃ ends, before relaxing and in one cell of its face, in Se₂, As₂Se at 1.0 Å, As₂Se at 2.2 Å, Se₂ at 3.0 Å"], "other_endings": [], "bonding": "shortest distance across 3.12 Å (Se–Cd, the film's atom first); contacts within 1.17 times their covalent radii and 0.7 Å of both atoms' shortest: none", "structure": {"cell_A": [[4.145, 0.0, 0.0], [0.0, 11.724, 0.0], [0.0, 0.0, 60.48]], "symbols": "Cd S Cd S Cd S Cd S Cd S Cd S Cd S Cd S Cd S Cd S Cd S Cd S Cd S Cd S Cd S Cd S Cd S Cd S Cd S Cd S Cd S Cd S Se Se As As Se Se As As Se Se Se Se As As Se Se As As Se Se Se Se As As Se Se As As Se Se Se Se As As Se Se As As Se Se Se Se As As Se Se As As Se Se", "substrate_atoms": 44, "positions_from_the_learned_potential_A": [[0.01, 0.44, 7.63], [2.08, 1.59, 6.98], [2.08, 2.96, 9.08], [0.01, 4.42, 9.25], [0.0, 0.05, 11.31], [2.08, 1.51, 11.22], [2.07, 2.93, 13.32], [0.0, 4.4, 13.32], [0.0, 0.0, 15.39], [2.07, 1.47, 15.39], [2.07, 2.93, 17.47], [0.0, 4.4, 17.47], [0.0, 0.0, 19.54], [2.07, 1.47, 19.54], [2.07, 2.93, 21.61], [0.0, 4.4, 21.61], [4.13, 0.01, 23.66], [2.06, 1.48, 23.69], [2.05, 2.99, 25.75], [4.12, 4.47, 25.76], [4.14, 0.31, 27.35], [2.07, 1.55, 27.77], [0.01, 6.3, 7.63], [2.08, 7.45, 6.98], [2.08, 8.83, 9.08], [0.01, 10.28, 9.25], [0.0, 5.91, 11.31], [2.08, 7.37, 11.22], [2.07, 8.79, 13.32], [0.0, 10.26, 13.32], [0.0, 5.86, 15.39], [2.07, 7.33, 15.39], [2.07, 8.79, 17.47], [0.0, 10.26, 17.47], [0.0, 5.86, 19.54], [2.07, 7.33, 19.54], [2.07, 8.79, 21.61], [0.0, 10.26, 21.61], [4.14, 5.89, 23.65], [2.07, 7.34, 23.7], [2.05, 8.74, 25.82], [4.12, 10.19, 25.69], [4.11, 6.12, 27.65], [2.04, 7.46, 28.01], [3.12, 9.98, 53.5], [3.14, 4.77, 53.29], [0.49, 11.64, 52.61], [0.53, 3.12, 52.43], [1.14, 7.35, 52.43], [3.2, 1.49, 51.4], [2.62, 8.98, 51.39], [2.57, 5.8, 51.22], [1.08, 10.63, 50.54], [1.06, 4.12, 50.31], [0.67, 7.63, 48.43], [0.66, 1.14, 48.11], [3.3, 5.95, 47.52], [3.25, 2.77, 47.26], [2.65, 10.29, 47.32], [0.57, 4.43, 46.25], [1.18, 8.64, 46.3], [1.23, 0.09, 46.04], [2.74, 7.01, 45.46], [2.74, 1.77, 45.13], [2.95, 9.97, 43.33], [2.96, 4.72, 43.0], [0.31, 11.64, 42.42], [0.37, 3.09, 42.16], [0.97, 7.3, 42.23], [3.04, 1.44, 41.13], [2.44, 8.95, 41.2], [2.38, 5.78, 40.94], [0.89, 10.58, 40.36], [0.88, 4.11, 40.03], [0.67, 7.63, 38.22], [0.66, 1.14, 37.9], [3.3, 5.95, 37.32], [3.25, 2.77, 37.06], [2.65, 10.29, 37.11], [0.57, 4.43, 36.04], [1.18, 8.64, 36.09], [1.23, 0.09, 35.83], [2.74, 7.01, 35.25], [2.74, 1.77, 34.92], [3.13, 10.0, 33.03], [3.14, 4.76, 32.85], [0.51, 11.67, 32.16], [0.54, 3.14, 31.94], [1.13, 7.38, 31.97], [3.22, 1.49, 30.94], [2.62, 8.97, 30.89], [2.59, 5.84, 30.79], [1.04, 10.63, 30.07], [1.09, 4.19, 29.82]], "relaxed_positions_A": [[0.01, 0.44, 7.63], [2.08, 1.59, 6.98], [2.08, 2.96, 9.08], [0.01, 4.42, 9.25], [0.0, 0.05, 11.31], [2.08, 1.51, 11.22], [2.07, 2.93, 13.32], [0.0, 4.4, 13.32], [0.0, 0.0, 15.39], [2.07, 1.47, 15.39], [2.07, 2.93, 17.47], [0.0, 4.4, 17.47], [0.0, 0.0, 19.54], [2.07, 1.47, 19.54], [2.07, 2.93, 21.61], [0.0, 4.4, 21.61], [4.14, 0.0, 23.67], [2.06, 1.48, 23.68], [2.05, 2.99, 25.74], [4.13, 4.47, 25.75], [4.13, 0.31, 27.4], [2.06, 1.56, 27.76], [0.01, 6.3, 7.63], [2.08, 7.45, 6.98], [2.08, 8.83, 9.08], [0.01, 10.28, 9.25], [0.0, 5.91, 11.31], [2.08, 7.37, 11.22], [2.07, 8.79, 13.32], [0.0, 10.26, 13.32], [0.0, 5.86, 15.39], [2.07, 7.33, 15.39], [2.07, 8.79, 17.47], [0.0, 10.26, 17.47], [0.0, 5.86, 19.54], [2.07, 7.33, 19.54], [2.07, 8.79, 21.61], [0.0, 10.26, 21.61], [4.14, 5.9, 23.65], [2.07, 7.35, 23.7], [2.06, 8.75, 25.83], [4.13, 10.19, 25.71], [4.13, 6.12, 27.62], [2.06, 7.46, 28.02], [3.19, 10.01, 53.49], [3.22, 4.81, 53.28], [0.57, 11.68, 52.6], [0.61, 3.15, 52.41], [1.21, 7.39, 52.41], [3.28, 1.53, 51.39], [2.69, 9.01, 51.37], [2.64, 5.84, 51.21], [1.15, 10.67, 50.52], [1.13, 4.16, 50.29], [0.74, 7.67, 48.41], [0.74, 1.18, 48.09], [3.37, 5.99, 47.51], [3.33, 2.81, 47.25], [2.72, 10.33, 47.3], [0.65, 4.47, 46.23], [1.26, 8.68, 46.28], [1.3, 0.13, 46.03], [2.81, 7.04, 45.44], [2.81, 1.8, 45.12], [3.03, 10.01, 43.32], [3.03, 4.76, 42.99], [0.39, 11.68, 42.4], [0.45, 3.13, 42.14], [1.05, 7.34, 42.21], [3.12, 1.48, 41.12], [2.52, 8.99, 41.19], [2.46, 5.82, 40.92], [0.96, 10.62, 40.34], [0.95, 4.14, 40.01], [0.74, 7.67, 38.21], [0.74, 1.18, 37.88], [3.37, 5.99, 37.3], [3.33, 2.81, 37.04], [2.72, 10.33, 37.1], [0.65, 4.47, 36.02], [1.26, 8.68, 36.07], [1.3, 0.13, 35.82], [2.81, 7.04, 35.23], [2.81, 1.8, 34.91], [3.12, 10.0, 33.04], [3.12, 4.74, 32.85], [0.5, 11.67, 32.15], [0.52, 3.14, 31.94], [1.14, 7.38, 32.05], [3.24, 1.49, 30.91], [2.61, 8.95, 30.92], [2.56, 5.84, 30.82], [1.05, 10.61, 30.06], [1.06, 4.19, 29.82]], "largest_force_eV_per_A": 0.017}, "run_times": ["structure search with the learned potential PET-MAD and D3 (94 atoms): 185 s on 16 vCPUs (AMD EPYC).", "r²SCAN+rVV10 potentials and edges of a bulk crystal in our DFT code, 2 runs (2 to 20 atoms): 7 to 13 s each on 16 vCPUs (AMD EPYC, Intel Xeon).", "HSE06 band edges of a bulk crystal in our DFT code, 2 runs (2 to 20 atoms): 7 to 35 s each on 16 vCPUs (AMD EPYC, Intel Xeon).", "r²SCAN+rVV10 relaxation of a slab in our DFT code, 3 runs (44 to 94 atoms): 25 to 179 s each on 16 vCPUs (AMD EPYC).", "r²SCAN+rVV10 single point of a slab in our DFT code, 3 runs (44 to 94 atoms): 19 to 664 s each on 16 vCPUs (AMD EPYC, Intel Xeon)."]}